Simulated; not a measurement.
{"formula": "Y3Si2S8At", "space_group": "C2/c", "property": "orbital make-up of the electronic states", "method": {"name": "r²SCAN, with Löwdin's projections of the states", "program": "our DFT code", "known_error": "In our tests on 61 crystals, our DFT code and VASP agreed within 0.05 eV on a centre and 1 point on a share nine times in ten, but another choice of orbitals often changes a share by 10 to 60% of itself, and typically moves a centre by 0.1 eV, or by 0.3 for an early metal's d and 0.7 for a metal's p."}, "notes": ["Our DFT code projects the states on free atoms' orbitals, made orthogonal by Löwdin's method, and our own script averages over energy, so counts and shares are approximate.", "A shell's centre is the mean energy of the middle 80% of its filled states, over all its element's atoms, and its marks are the means around their 10% and 90% points. Its count includes its share of the bonds, so a formally empty shell has one too.", "Energies are from the valence-band top, and states are counted down to −17 eV. A shell may have gaps between its marks, so its centre is a mean and needn't be a level. Weight in a distant band can pull a mark far out, and the centre too.", "The shares of the highest filled and the lowest empty state are means over any states that are degenerate with them. Those within 0.3 eV can differ, since a flatter band nearby can outweigh that state.", "The rest of the states lies in shells that aren't named, such as most elements' outer s, or in no orbital, as between the atoms. Most metals' empty p shells aren't projected on, so their neighbours' counts and shares take in part of that weight.", "The d shell of Y is wide enough to take in part of the neighbours' states, so its weight in the filled states can be too high.", "These states are calculated without spin–orbit coupling, which would split At 6p.", "The remaining notes are on the crystal's structure and ground state.", "Nearly all the compounds of At from which the hull is built are copies of like elements' compounds, so a missing competing phase is likelier than usual.", "Spin–orbit coupling, left out unless a result names it, is strong in At. In our r²SCAN tests it raised four astatides' formation energies by 0.2 eV per At atom, lowered KAtF₄'s by as much, and narrowed the astatides' gaps by up to 0.9 eV.", "The gap in r²SCAN is typically 20 to 30% too narrow, by our tests.", "With spin–orbit coupling a gap in r²SCAN is usually too narrow, so it needn't be nearer the real one than the gap without."], "values": {"filled_shells": {"Y 4d": {"electrons_per_atom": 1.7, "centre_eV": null, "lower_mark_eV": null, "upper_mark_eV": -0.7}, "Si 3p": {"electrons_per_atom": 2.2, "centre_eV": null, "lower_mark_eV": null, "upper_mark_eV": -2.8}, "S 3p": {"electrons_per_atom": 4.7, "centre_eV": -2.6, "lower_mark_eV": -5.3, "upper_mark_eV": -0.8}, "At 6p": {"electrons_per_atom": 5.2, "centre_eV": -1.0, "lower_mark_eV": -3.2, "upper_mark_eV": -0.1}}, "shares_within_0.3_eV_of_the_valence_band_top_percent": {"At 6p": 53, "S 3p": 38, "Y 4d": 5, "Si 3p": 1, "the rest": 3}, "shares_within_0.3_eV_of_the_conduction_band_bottom_percent": {"Y 4d": 67, "S 3p": 7, "Si 3p": 4, "At 6p": 1, "the rest": 20}, "shares_of_the_highest_filled_state_percent": {"At 6p": 56, "S 3p": 38, "Y 4d": 3, "Si 3p": 1, "the rest": 2}, "shares_of_the_lowest_empty_state_percent": {"Y 4d": 62, "S 3p": 10, "Si 3p": 3, "At 6p": 1, "the rest": 24}}, "structure": {"cell": {"a": 15.84, "b": 7.695, "c": 10.631, "beta": 99.65}, "sites": [["Y", "4e", 0, 0.1118, 0.25], ["Y", "8f", 0.2032, 0.3726, 0.6795], ["Si", "8f", 0.1579, 0.0395, 0.0237], ["S", "8f", 0.0692, 0.1632, 0.5298], ["S", "8f", 0.1428, 0.2507, 0.1444], ["S", "8f", 0.1475, 0.0987, 0.8279], ["S", "8f", 0.2185, 0.4346, 0.4127], ["At", "4e", 0, 0.5237, 0.25]], "relaxed_in": "r²SCAN", "starting_structure": "a guess, made by putting other elements into another crystal's structure, with its cell estimated from like compounds, by learned potentials and a fit to DFT's volumes"}, "ground_state": {"method": "r²SCAN", "program": "our DFT code", "energy_above_hull_meV_per_atom": 26, "magnetic_order": "none"}, "notes_on_the_results": {"notes": ["Part of Y 4d lies far down, among the s bands, which pull its lower mark down to −11.7 eV, and can pull its centre too, which comes out at −3.34 eV, so neither is given as a value.", "Part of Si 3p lies far down, among the s bands, which pull its lower mark down to −12.8 eV, and can pull its centre too, which comes out at −7.20 eV, so neither is given as a value."]}, "run_times": {"this_property": ["Our DFT code, r²SCAN single point with density of states (28 atoms, 48 k-points, 384-point k-mesh for the density of states): 1.8 min on 16 vCPUs (Intel Xeon)."]}}